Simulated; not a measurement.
{"film": "amorphous InGaZnO₄ (cooled at 270 K/ps)", "defect": "an oxygen vacancy", "series": "Oxygen vacancies in amorphous InGaZnO₄ (cooled at 270 K/ps), from site to site", "method": "Plane-wave PAW DFT in our DFT code, at the one k-point (¼, ¼, ¼) and at the film's own fixed lattice. r²SCAN found the structures, with the middle of a smooth cutoff at 330 eV in the searches and then at 540 eV. HSE06, DD-PBE0 and HISS are single points at those structures, at 510 eV. DD-PBE0 has 1/ε∞ = 0.279 of exact exchange, by the film's calculated ε∞, and HISS is a double range-separated hybrid. An even number of electrons was relaxed without spin, and then tested for a lower magnetic state in r²SCAN, but in the hybrids only at saddles with a narrow gap. \"HSE06, relaxed\" is no single point, but has each structure converged again in HSE06. At each charge DFT relaxed starting structures about the site, and for a full shell that stayed there a learned potential proposed more. The lowest form at the site was taken, which needn't be the lowest in the cell. Where hops were searched, it then settled, step by step, into any lower minimum that it reaches with its electrons kept, either over less than 0.2 eV or, if that minimum is no hop away, by a way no higher than its lowest hop. Values are for the settled form unless they say otherwise. A vacancy lies at that O site of the perfect film which is left over when all O are matched to those by the least movement, so it can move while trapped electrons stay on some of the same metals. An ionised one often settles at another site, and its main level then includes that move. Annealing, which wasn't done, would let an ionised one find lower sites and the glass close up further about it, and so raise its levels. A hop moves an O or H by over 1.5 Å to another site, or changes what an H is bonded to. It keeps any trapped electrons at every minimum and saddle on its way, and in r²SCAN has a barrier back of at least 0.15 eV. Its barrier is r²SCAN's highest saddle over the start, with no zero-point energy or correction for images. Where it has several, those within 0.1 eV of that one were tested too, and some lower ones, as where its prefactor is large. Its rate adds the waiting time over any of them that lengthens the wait by a quarter or more in some method. An untested one may still be the slowest. A rate is along that one way, and counts no time in any minimum but the start. A hop's end may fall further. A single hop may be undone, so these aren't the activation energies of diffusion. Climbing-image nudged elastic bands (NEBs) ran towards the likeliest neighbouring minima. A saddle was sought at each hump, and any that converged was relaxed down both sides, until saddles, or NEBs with no hump, joined the two ends, or a few rounds had run. The lowest hops found are given, with each sort of end in turn. Rates are from harmonic transition-state theory with quantum modes and no thermal expansion, times Skodje and Truhlar's tunnelling factor for a parabolic barrier. A prefactor is one saddle's rate divided by exp(−barrier/kT), so it includes the zero-point energy, which the barrier leaves out. Every method's rate has r²SCAN's prefactor, in which any other mode within 15 cm⁻¹ of zero counts as 15. The modes are the whole cell's, at the lower cutoff. Structures and charges are r²SCAN's. In, Ga and Zn count as bonded to O within 2.65, 2.35 and 2.5 Å, and to H within 2.45, 2.2 and 2.25. A bond to O is broken or made if it passes that by 0.15 Å on both sides. Coordinates are in Å from the O, the vacant site, the H or the middle of two H.", "film's_making": "The film is modelled by 8 cubic, periodic and stoichiometric cells of 168 atoms, with no surface and no hydrogen of their own. A learned potential cooled each from a melt, at 270 K/ps from 1,900 to 700 K, at no pressure. r²SCAN relaxed the cells to zero pressure, though a cube keeps a shear stress of about 1 GPa, and aged them: it put a vacancy (neutral, and +2) or a proton at each O, or a hydride beside each metal atom, relaxed, undid that and relaxed again, and kept any form that was over 0.04 eV lower with no O–O or metal–metal bond. A wider search can still find lower ones. A sputtered or ALD film isn't made so, and its structure may differ.", "known_errors": "At 34 sites r²SCAN's search was repeated with twice the effort and another seed. Of their 50 lowest barriers, 37 stayed within 0.05 eV. The rest moved by a median of 24%, and three several-fold, mostly as the defect began in another form. At the full cutoff and with opposite finite differences, 12 hops' r²SCAN prefactors moved by 0.08 of a decade (root mean square; 20%), but the harmonic approximation itself wasn't tested. Converged again in cells eight times as large, in r²SCAN at the lower cutoff, 61 barriers moved by 0.10 eV (root mean square; 12% of their mean), and most where the defect rearranges the film widely. Nine more had saddles whose filled level lay over r²SCAN's conduction edge or within 0.3 eV of it, and at least four of those ionised. Even with their electrons kept at the defect, the nine fell by 25% on average (17% in HSE06 at those structures), and two by over 75%. At the same structures, 31 r²SCAN barriers differed in VASP by 0.05 eV (root mean square; 6%). Against the RPA at the same structures, 36 barriers of defects with H were on average 12% lower in r²SCAN, and 7 to 8% in HSE06 and DD-PBE0, while HISS's scattered by 12%. For 24 of bare vacancies, the root mean square difference was 5% in HSE06 and DD-PBE0, 10% in r²SCAN and 14% in HISS. ", "lab_check": "We found no measured barrier or rate that is known to be this defect's, so these values are unchecked. Models of films' anneals and transistors' drift that were built on like calculations have missed their tests against measurements.", "cell": {"atoms": "In24 Ga24 Zn24 O96", "side_Å": 13.06, "film's_density_g/cm³": 5.75}, "site": "cell 1, site 88 (In2Ga), an O that was chosen at random, apart from its cell's others", "charges": [{"charge": "+2", "start": {"vacant_O_site_in_the_perfect_film,_which_isn't_the_chosen_one": {"its_metals_(and_how_many_O_each_has)": "Ga at 1.80 Å (4 O), Zn at 1.89 Å (4 O), In at 2.06 Å (6 O)", "Bader_charge_e": -1.28, "electron's_potential_energy_over_the_mean_at_O_eV": 0.17}}, "search": "18 relaxations at neighbouring places, 69 NEBs and 71 saddles", "hops": [{"hop": "the vacancy moves", "saddles_on_the_way": 4, "film's_change": {"furthest_move": "O by 2.37 Å", "move_over_0.5_Å": "11 O, 4 In and 2 Ga", "bonds_broken": "6 In–O, 2 Ga–O and 2 Zn–O", "bonds_made": "5 In–O, 2 Ga–O and 1 Zn–O"}, "saddle": {"its_unstable_mode_moves_most": "O", "moving_O's_metals": "Ga at 1.83 Å (4 O), In at 2.00 Å (5 O), Zn at 2.03 Å (4 O)", "atoms_within_3.5_Å_of_the_moving_O_xyz": "O 0.00 0.00 0.00; Ga -0.48 -0.31 -1.73; In 1.64 0.42 1.08; Zn -1.29 -0.15 1.56; O 0.15 0.97 2.51; O -1.64 1.10 -1.90; O -1.43 -2.06 1.13; O -0.99 -2.05 -1.62; Ga -0.18 -2.83 -0.10; Ga -1.06 2.64 -0.92; O 2.87 0.92 -0.63; O 0.96 -0.40 -2.90; O -0.09 3.10 0.60; O 1.16 -2.97 1.08; O -2.99 0.77 1.62", "imaginary_wavenumber_cm⁻¹": 40}, "end": {"metals_about_the_emptied_site": "InGa2Zn"}, "end_over_the_start_eV": {"r²SCAN": -0.78, "HSE06": -0.87, "DD-PBE0": -0.9, "HISS": -1.08, "HSE06, relaxed": -0.87}, "barrier_eV": {"r²SCAN": 0.44, "HSE06": 0.41, "DD-PBE0": 0.42, "HISS": 0.37}, "barrier's_range_across_methods": {"eV": 0.07, "percent_of_their_mean": 17}, "repeats": [{"method": "Exact exchange with RPA correlation in our DFT code, on r²SCAN's orbitals, with a screening cutoff of 200 eV and at the same k-point and structures. The program warns of so coarse a mesh, but in one InGaZnO₄ cell a 2×2×2 one moved a level and two barriers by under 0.01 eV (about 1% of a barrier).", "barrier_eV": 0.55}], "zero-point_change_eV": 0.01, "other_saddles_that_slow_it": [{"over_r²SCAN's_highest_eV": {"r²SCAN": -0.04, "HSE06": 0.07, "DD-PBE0": 0.09, "HISS": 0.16}, "imaginary_wavenumber_cm⁻¹": 44, "zero-point_change_eV": 0.0, "prefactor_THz": {"100 °C": 2.6, "250 °C": 2.7, "400 °C": 2.7}}, {"over_r²SCAN's_highest_eV": {"r²SCAN": -0.15, "HSE06": -0.13, "DD-PBE0": -0.14, "HISS": -0.15}, "imaginary_wavenumber_cm⁻¹": 81, "zero-point_change_eV": 0.02, "prefactor_THz": {"100 °C": 1.4, "250 °C": 1.6, "400 °C": 1.7}}], "rates": {"100 °C": {"prefactor_THz": 9.5, "log10_of_the_rate_per_second": {"r²SCAN": 6.7, "HSE06": 5.9, "DD-PBE0": 5.6, "HISS": 5.2}, "range_in_decades": 1.5}, "250 °C": {"prefactor_THz": 11.0, "log10_of_the_rate_per_second": {"r²SCAN": 8.3, "HSE06": 7.7, "DD-PBE0": 7.5, "HISS": 7.3}, "range_in_decades": 1.0}, "400 °C": {"prefactor_THz": 12.0, "log10_of_the_rate_per_second": {"r²SCAN": 9.2, "HSE06": 8.8, "DD-PBE0": 8.6, "HISS": 8.4}, "range_in_decades": 0.8}}, "notes": ["At the saddle, a run in relaxed HSE06 failed.", "Its rates count the other saddles given too, while the barrier and the prefactor beside them are those of r²SCAN's highest alone. A height over it is from single points at both saddles, as the search left them, with spin tested only at a narrow gap."]}, {"hop": "the vacancy moves", "saddles_on_the_way": 5, "at_the_highest": "a rearrangement on the way", "film's_change": {"furthest_move": "O by 3.40 Å", "move_over_0.5_Å": "11 O, 2 Ga, 4 In and 3 Zn", "bonds_broken": "6 In–O, 2 Ga–O and 3 Zn–O", "bonds_made": "6 In–O, 3 Ga–O and 2 Zn–O"}, "saddle": {"its_unstable_mode_moves_most": "O", "moving_O's_metals": "Ga at 1.78 Å (4 O), In at 2.10 Å (6 O)", "atoms_within_3.5_Å_of_the_moving_O_xyz": "O 0.00 0.00 0.00; Ga 0.72 1.63 -0.02; In -1.39 -0.75 1.39; O 0.18 -2.37 1.21; Ga 1.26 -1.29 2.04; Ga -1.90 -0.57 -1.96; O -2.69 -0.84 -0.25; O 2.32 1.41 -0.99; O 0.12 -0.12 2.91; O 1.11 2.39 1.67; O -0.33 3.10 -0.32; O -1.87 1.18 -2.42; O -0.85 -1.90 -2.68", "imaginary_wavenumber_cm⁻¹": 146}, "end": {"metals_about_the_emptied_site": "In2Ga"}, "end_over_the_start_eV": {"r²SCAN": 0.43, "HSE06": 0.43, "DD-PBE0": 0.41, "HISS": 0.28, "HSE06, relaxed": 0.44}, "barrier_eV": {"r²SCAN": 0.89, "HSE06": 0.85, "DD-PBE0": 0.83, "HISS": 0.71, "HSE06, relaxed": 0.86}, "barrier's_range_across_methods": {"eV": 0.18, "percent_of_their_mean": 22}, "zero-point_change_eV": 0.06, "rates": {"100 °C": {"prefactor_THz": 0.85, "log10_of_the_rate_per_second": {"r²SCAN": -0.1, "HSE06": 0.4, "DD-PBE0": 0.7, "HISS": 2.4, "HSE06, relaxed": 0.4}, "range_in_decades": 2.5}, "250 °C": {"prefactor_THz": 1.2, "log10_of_the_rate_per_second": {"r²SCAN": 3.5, "HSE06": 3.8, "DD-PBE0": 4.0, "HISS": 5.3, "HSE06, relaxed": 3.8}, "range_in_decades": 1.7}, "400 °C": {"prefactor_THz": 1.4, "log10_of_the_rate_per_second": {"r²SCAN": 5.5, "HSE06": 5.7, "DD-PBE0": 5.9, "HISS": 6.8, "HSE06, relaxed": 5.7}, "range_in_decades": 1.4}}}, {"hop": "the vacancy moves", "saddles_on_the_way": 7, "film's_change": {"furthest_move": "O by 2.28 Å", "move_over_0.5_Å": "18 O, 4 In, 2 Zn and 4 Ga", "bonds_broken": "9 In–O, 3 Ga–O and 3 Zn–O", "bonds_made": "8 In–O, 3 Ga–O and 5 Zn–O"}, "saddle": {"its_unstable_mode_moves_most": "O", "moving_O's_metals": "Ga at 1.85 Å (4 O), Ga at 1.86 Å (4 O), In at 2.60 Å (6 O)", "atoms_within_3.5_Å_of_the_moving_O_xyz": "O 0.00 0.00 0.00; Ga -1.58 0.91 0.26; Ga 0.22 -0.69 -1.71; In 1.68 1.75 -0.92; O 0.31 1.03 -2.41; O -2.77 -0.44 0.03; O -1.31 1.73 1.94; O 1.53 -1.98 -1.61; O 1.73 2.11 1.25; O 3.13 0.35 -0.40; Ga -1.01 -2.07 2.23; In 0.51 1.67 2.96; O -2.50 2.44 -0.22", "imaginary_wavenumber_cm⁻¹": 85}, "end": {"metals_about_the_emptied_site": "In2GaZn"}, "end_over_the_start_eV": {"r²SCAN": 0.05, "HSE06": 0.1, "DD-PBE0": 0.14, "HISS": 0.21, "HSE06, relaxed": 0.1}, "barrier_eV": {"r²SCAN": 1.04, "HSE06": 1.07, "DD-PBE0": 1.09, "HISS": 1.07, "HSE06, relaxed": 1.08}, "barrier's_range_across_methods": {"eV": 0.04, "percent_of_their_mean": 4}, "zero-point_change_eV": 0.0, "rates": {"100 °C": {"prefactor_THz": 3.0, "log10_of_the_rate_per_second": {"r²SCAN": -1.6, "HSE06": -2.0, "DD-PBE0": -2.2, "HISS": -1.9, "HSE06, relaxed": -2.1}, "range_in_decades": 0.6}, "250 °C": {"prefactor_THz": 3.0, "log10_of_the_rate_per_second": {"r²SCAN": 2.4, "HSE06": 2.2, "DD-PBE0": 2.0, "HISS": 2.2, "HSE06, relaxed": 2.1}, "range_in_decades": 0.4}, "400 °C": {"prefactor_THz": 3.1, "log10_of_the_rate_per_second": {"r²SCAN": 4.7, "HSE06": 4.5, "DD-PBE0": 4.3, "HISS": 4.5, "HSE06, relaxed": 4.4}, "range_in_decades": 0.3}}}]}, {"charge": "0", "start": {"vacant_O_site_in_the_perfect_film": {"its_metals_(and_how_many_O_each_has)": "Ga at 1.81 Å (4 O), In at 2.07 Å (6 O), In at 2.26 Å (6 O)", "Bader_charge_e": -1.29, "electron's_potential_energy_over_the_mean_at_O_eV": 0.27}, "trapped_electrons": {"of_the_highest_filled_level": "Ga with 3 O has 21% (and gains 0.68 e), In with 5 O has 16% (and gains 0.50 e)", "closest_of_those_metals": "Ga–In at 2.72 Å, against 3.33 in the perfect film"}}, "search": "12 relaxations at neighbouring places, 12 NEBs and 11 saddles", "ionising": "It can give electrons to the conduction band. In r²SCAN the lowest such way found has its top 0.89 eV over the start. That is only an upper bound, and has no rate, since the band lies well over its true edge at this k-point. That way is lower than any hop that was found at this charge, so in r²SCAN it would probably ionise first.", "hops": [{"hop": "the vacancy moves", "saddles_on_the_way": 1, "film's_change": {"furthest_move": "O by 2.79 Å", "move_over_0.5_Å": "1 O and 1 Ga", "bonds_broken": "1 In–O and 1 Ga–O", "bonds_made": "1 Ga–O"}, "saddle": {"its_unstable_mode_moves_most": "O", "moving_O's_metals": "In at 2.10 Å (5 O), Ga at 2.17 Å (4 O), In at 2.18 Å (5 O), Ga at 2.33 Å (4 O)", "atoms_within_3.5_Å_of_the_moving_O_xyz": "O 0.00 0.00 0.00; In -0.98 1.81 -0.41; Ga 1.21 -0.09 1.80; In 1.79 0.18 -1.24; Ga -1.72 -1.36 -0.80; O 1.21 -1.91 1.73; O -1.27 -2.61 0.41; O 0.50 2.28 -1.85; O 1.69 -1.94 -1.53; O 0.34 1.22 2.88; O -3.25 -0.52 -0.05; In 0.62 -3.27 -0.07; O -2.16 2.28 1.29; O 0.14 3.46 0.50", "imaginary_wavenumber_cm⁻¹": 315}, "end": {"trapped_electrons": {"of_the_highest_filled_level": "Ga with 3 O has 23% (and gains 0.72 e), In with 4 O has 14% (and gains 0.43 e)", "closest_of_those_metals": "Ga–In at 2.76 Å, against 3.39 in the perfect film"}, "metals_about_the_emptied_site": "In3Ga"}, "end_over_the_start_eV": {"r²SCAN": 0.37, "HSE06": 0.37, "DD-PBE0": 0.37, "HISS": 0.38, "HSE06, relaxed": 0.38}, "barrier_eV": {"r²SCAN": 1.73, "HSE06": 1.98, "DD-PBE0": 2.14, "HISS": 2.52, "HSE06, relaxed": 1.99}, "barrier's_range_across_methods": {"eV": 0.79, "percent_of_their_mean": 38}, "repeats": [{"method": "Exact exchange with RPA correlation in our DFT code, on r²SCAN's orbitals, with a screening cutoff of 200 eV and at the same k-point and structures. The program warns of so coarse a mesh, but in one InGaZnO₄ cell a 2×2×2 one moved a level and two barriers by under 0.01 eV (about 1% of a barrier).", "barrier_eV": 2.12}], "zero-point_change_eV": -0.07, "rates": {"100 °C": {"prefactor_THz": 130.0, "log10_of_the_rate_per_second": {"DD-PBE0": -14.9, "HISS": -20.0, "HSE06, relaxed": -12.8}, "range_in_decades": 7.1}, "250 °C": {"prefactor_THz": 96.0, "log10_of_the_rate_per_second": {"DD-PBE0": -6.7, "HISS": -10.3, "HSE06, relaxed": -5.2}, "range_in_decades": 5.1}, "400 °C": {"prefactor_THz": 86.0, "log10_of_the_rate_per_second": {"DD-PBE0": -2.1, "HISS": -4.9, "HSE06, relaxed": -1.0}, "range_in_decades": 3.9}}, "notes": ["At the saddle, in r²SCAN and HSE06, the highest filled level lies over the conduction edge or within 0.3 eV of it, so in a larger cell the band may take its electrons."]}]}], "note_on_the_runs": "A run of rough relaxations has up to four, with the time of all and the steps of the longest.", "run_times": ["rough r²SCAN relaxations of a search, in our DFT code, 9 runs (167 atoms): 240 to 503 s each on 8 vCPUs (AMD EPYC).", "rough r²SCAN bands, with their saddles and descents, in our DFT code, 81 runs (167 atoms): 99 to 2,207 s each on 8 vCPUs (AMD EPYC, Intel Xeon).", "r²SCAN saddle search and single point, in our DFT code, 5 runs (167 atoms): 290 to 846 s each on 8 vCPUs (AMD EPYC, Intel Xeon).", "single points in HSE06, DD-PBE0, HISS, with the search for lower states, in our DFT code, 8 runs (167 atoms): 37 to 117 s each on one H200.", "r²SCAN relaxation and single point, in our DFT code, 4 runs (167 atoms): 259 to 363 s each on 8 vCPUs (AMD EPYC).", "HSE06 relaxation and single point, in our DFT code, 4 runs (167 atoms): 23 to 43 s each on one H200.", "the whole cell's rough r²SCAN force constants, by finite differences, in our DFT code, 6 runs (167 atoms): 179 to 422 s each on one H200.", "HSE06 saddle search and single point, in our DFT code, 3 runs (167 atoms): 26 to 66 s each on one H200.", "single point with r²SCAN, then the RPA, in our DFT code, 4 runs (167 atoms): 96 to 103 s each on one H200.", "the whole cell's rough r²SCAN force constants, by finite differences, in our DFT code, 3 runs (167 atoms): 173 to 217 s each on one H100.", "single points in r²SCAN, HSE06, DD-PBE0, HISS, with the search for lower states, in our DFT code, 5 runs (167 atoms): 41 to 73 s each on one H100."]}